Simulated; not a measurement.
{"material": "I4₁md NbP(103) on Pnnm FeAs₂(010)", "family": "metals on semiconductors and insulators", "design": {"substrate": "FeAs2", "film": "NbP", "fit": 1}, "method": "One abrupt interface between two stoichiometric slabs in vacuum, at 0 K, with the film strained to the substrate. Indices are on the axes of each space group's standard setting. Each crystal was relaxed beforehand in r²SCAN+rVV10 in VASP. The learned potential PET-MAD ranked its faces and endings, and with D3 chose the arrangement, and but for magnetic metals and some other magnets set the film's thinning and inner displacements and each slab's far face, which DFT holds as they are. r²SCAN+rVV10 in our DFT code (PAW, 480 eV, dipole correction) relaxed up to 6 Å on each side of the interface, and the same atoms of each slab alone, for up to three pairs of endings. The values are those of the pair with the highest work of separation less the cost of its two cuts, which is the potential's less what the bare slabs gain in DFT. Band edges are those of the unstrained bulk crystals in HSE06, plus any spin–orbit shift from r²SCAN in VASP, lined up by the atoms' potentials in each slab's middle, and followed to the interface along any field there.", "check_against_measurements": {"summary": "The barriers were compared with published measurements on 249 pairs, whatever face was measured and with a pair's two barriers related by its measured gap, and were 0.45 eV off for electrons and 0.53 for holes (root mean square), with the largest misses on wide gaps. Their differences between two substrates under one metal beat predicting none, though for electrons only narrowly without the gaps of over 5 eV, but those between two metals on one substrate didn't: they were 0.44 eV off against 0.38, though 70% of those measured at 0.2 eV or more had the right sign. The works were compared with those of 62 pairs, mostly from liquid drops on ceramics or glass and then raised by 28% (the median by which the solid metals' calculated surface energies exceed their liquids' measured surface tensions), and were 0.76 J/m² too high on average, most of all on nitrides, SiC and diamond, and their differences were worse than predicting none (1.04 against 0.54 J/m²). The dipole is unchecked. Where two metals' barriers were calculated to differ by 0.65 eV or more, the measured difference was typically a third of that, so a ranking of metals is the calculation's, and may not hold in real contacts. The 25 electron barriers that were calculated at 0.6 eV or less, with 1.5 eV or more for holes, were 0.5 eV too low on average. About a fifth of the library was added after this comparison: most of its magnets, ordered alloys and semimetals, every crystal of over 24 atoms, and those with Pr, Nd or a noble gas. Eleven electron barriers with those metals, seven of them Cr's, were then 0.77 eV off, or 0.43 without Cr on BN, which was 2.2 eV too low. Three more were stopped unfinished.", "properties": {"electron barrier": {"bar": "missed, with an error in a change of substrate of 0.63 eV, against a bar of 0.40 and 1.31 for predicting no change", "least_change_taken_as_resolved": "0.65 eV"}, "hole barrier": {"bar": "missed, with an error in a change of substrate of 0.80 eV, against a bar of 0.40 and 1.71 for predicting no change", "least_change_taken_as_resolved": "0.8 eV"}}, "failed": {"a barrier's change between two metals on one substrate": "an error of 0.44 eV, against a bar of 0.40 and 0.38 for predicting no change", "work of separation": "an error in a change of 1.04 J/m², against a bar of 0.45 and 0.54 for predicting no change"}}, "known_limit": "Against measurements of liquid metals on crystals with a gap, this method's works of separation did worse than predicting no change. They are those of ideal, clean faces, and can be many times the measured ones, above all on diamond, SiC and nitrides.", "warnings": ["FeAs₂ is taken to have no magnetic order, and so has no spin here, whether or not r²SCAN would give it a moment.", "Nothing tests how far the two crystals would react in time, or whether this interface could be grown. Other faces, endings or oxygen contents can give very different values."], "caution": "Some of these results are doubtful; see the notes after them.", "substrate": {"formula": "FeAs2", "space_group": "Pnnm", "lattice_lengths_A": [5.241, 5.952, 2.864], "face": "(010)", "cells_in_the_ending": 1, "outer_planes_before_relaxing": "As, Fe at 0.8 Å, As at 1.6 Å, As at 3.0 Å", "on_the_relaxed_bare_face": "each element's outermost atom lies at a depth of 0.0 Å for As and 1.0 Å for Fe", "hse06_gap_eV": 1.32, "r2scan_rvv10_gap_without_spin_orbit_coupling_eV": 0.52, "spin_orbit_coupling_included": true, "bare_ionisation_energy_eV": 5.91, "bare_electron_affinity_eV": 4.59}, "film": {"formula": "NbP", "space_group": "I4_1md", "lattice_lengths_A": [3.334, 3.334, 11.399], "face": "(103)", "cells_in_the_ending": 1, "outer_planes_before_relaxing": "P, NbP at 0.6 Å, Nb at 1.3 Å, P at 2.5 Å", "on_the_relaxed_bare_face": "each element's outermost atom lies at a depth of 0.0 Å for P and 0.8 Å for Nb", "note": "The lattice lengths are the unstrained crystal's, and the bare levels the strained film's.", "bare_work_function_eV": 4.99}, "fit": "3 cells of NbP(103) on 5 of FeAs₂(010), with [3-1-1] along [10-2], in 75.0 Å² and 180 atoms; the film is strained by +2.9% and −3.9% in the plane and +0.4% along its normal", "values": {"electron_barrier_eV": 0.38, "hole_barrier_eV": 0.94, "work_of_separation_J_per_m2": 1.34, "shortest_distance_across_A": 2.29, "interface_dipole_eV": 0.03}, "standard_errors": {"electron_barrier_eV": 0.2, "hole_barrier_eV": 0.2, "interface_dipole_eV": 0.2}, "definitions": {"electron_barrier_eV": "The substrate's conduction edge less the Fermi level.", "hole_barrier_eV": "The Fermi level less the substrate's valence edge.", "work_of_separation_J_per_m2": "The energy to part the interface into two relaxed slabs, with the film still strained.", "shortest_distance_across_A": "The shortest distance between an atom of the substrate and one of the film.", "interface_dipole_eV": "How far joining raises the film's levels against the substrate's, from where a common vacuum level puts them.", "standard_errors": "Rough allowances for tied endings, a field in a slab, charge in r²SCAN's bands or a semimetal's gap on the k-mesh. They aren't statistical, and leave out the method's own error."}, "search": ["the learned potential PET-MAD, with D3's dispersion, relaxed 32 placings, and has a work of separation of 1.70 J/m² for this one", "FeAs₂ ends, before relaxing and in one cell of its face, in As, Fe at 0.8 Å, As at 1.6 Å, As at 3.0 Å", "NbP ends, before relaxing and in one cell of its face, in P, NbP at 0.6 Å, Nb at 1.3 Å, P at 2.5 Å"], "other_endings": [], "bonding": "shortest distance across 2.29 Å (P–As, the film's atom first); contacts within 1.17 times their covalent radii and 0.7 Å of both atoms' shortest: P–As 4.0 per nm² at 2.29–2.42 Å, P–Fe 2.7 per nm² at 2.34–2.35 Å, Nb–As 6.7 per nm² at 2.63–3.19 Å, Nb–Fe 1.3 per nm² at 3.03 Å", "structure": {"cell_A": [[-5.727, 5.241, 0.0], [-8.591, -5.241, 0.0], [0.0, 0.0, 48.0]], "symbols": "As Fe As As Fe As As Fe As As Fe As As Fe As As Fe As As Fe As As Fe As As Fe As As Fe As As Fe As As Fe As As Fe As As Fe As As Fe As As Fe As As Fe As As Fe As As Fe As As Fe As As Fe As As Fe As As Fe As As Fe As As Fe As As Fe As As Fe As As Fe As As Fe As As Fe As As Fe As As Fe As As Fe As As Fe As As Fe As As Fe As As Fe As As Fe As As Fe As As Fe As Nb Nb P P Nb Nb P P Nb Nb P P Nb Nb P P Nb Nb P P Nb Nb P P Nb Nb P P Nb Nb P P Nb Nb P P Nb Nb P P Nb Nb P P Nb Nb P P Nb Nb P P Nb Nb P P Nb Nb P P", "substrate_atoms": 120, "positions_from_the_learned_potential_A": [[-5.72, -0.95, 6.54], [-4.3, -2.55, 7.5], [-11.45, 0.96, 8.18], [-4.29, -1.68, 9.57], [-11.45, 0.0, 10.36], [-10.02, 1.67, 11.17], [-5.73, -0.94, 12.49], [-4.3, -2.62, 13.31], [-11.45, 0.94, 14.13], [-4.3, -1.69, 15.47], [-11.45, -0.0, 16.29], [-10.02, 1.69, 17.11], [-5.73, -0.94, 18.45], [-4.3, -2.62, 19.26], [-11.45, 0.94, 20.08], [-4.3, -1.69, 21.42], [-11.45, -0.0, 22.24], [-10.02, 1.69, 23.06], [-5.73, -0.96, 24.34], [-10.02, 2.62, 25.16], [-11.47, 0.94, 26.0], [-4.26, -1.59, 27.2], [-11.48, 0.14, 28.22], [-9.89, 1.74, 28.64], [-2.86, -0.95, 6.54], [-7.16, 2.69, 7.5], [-8.59, 0.96, 8.18], [-7.16, 3.56, 9.57], [-8.59, 0.0, 10.36], [-7.16, 1.67, 11.17], [-2.86, -0.94, 12.49], [-7.16, 2.62, 13.31], [-8.59, 0.94, 14.13], [-7.16, 3.56, 15.47], [-8.59, 0.0, 16.29], [-7.16, 1.69, 17.11], [-2.86, -0.94, 18.45], [-7.16, 2.62, 19.26], [-8.59, 0.94, 20.08], [-7.16, 3.56, 21.42], [-8.59, 0.0, 22.24], [-7.16, 1.69, 23.06], [-2.85, -0.95, 24.37], [-7.15, 2.62, 25.21], [-8.59, 0.92, 25.96], [-7.15, 3.56, 27.39], [-8.54, 0.02, 28.09], [-7.05, 1.62, 28.97], [-5.72, 4.29, 6.54], [-4.3, 2.69, 7.5], [-5.72, 0.96, 8.18], [-4.29, 3.56, 9.57], [-5.72, 0.0, 10.36], [-4.29, 1.67, 11.17], [-5.73, 4.31, 12.49], [-4.3, 2.62, 13.31], [-5.73, 0.94, 14.13], [-4.3, 3.56, 15.47], [-5.73, -0.0, 16.29], [-4.3, 1.69, 17.11], [-5.73, 4.31, 18.45], [-4.3, 2.62, 19.26], [-5.73, 0.94, 20.08], [-4.3, 3.56, 21.42], [-5.73, -0.0, 22.24], [-4.3, 1.69, 23.06], [-5.73, 4.31, 24.41], [-4.29, 2.64, 25.24], [-5.72, 0.92, 25.96], [-4.28, 3.68, 27.38], [-5.71, -0.04, 28.03], [-4.3, 1.59, 28.81], [-11.45, -0.95, 6.54], [-10.02, -2.55, 7.5], [-2.86, 0.96, 8.18], [-10.02, -1.68, 9.57], [-2.86, 0.0, 10.36], [-10.02, -3.57, 11.17], [-11.45, -0.94, 12.49], [-10.02, -2.62, 13.31], [-2.86, 0.94, 14.13], [-10.02, -1.69, 15.47], [-2.86, -0.0, 16.29], [-10.02, -3.56, 17.11], [-11.45, -0.94, 18.45], [-10.02, -2.62, 19.26], [-2.86, 0.94, 20.08], [-10.02, -1.69, 21.42], [-2.86, -0.0, 22.24], [-10.02, -3.56, 23.06], [-11.46, -0.94, 24.39], [-10.04, -2.61, 25.23], [-2.85, 0.92, 26.0], [-10.06, -1.61, 27.4], [-2.86, -0.02, 28.12], [-10.13, -3.59, 28.95], [-8.59, -0.95, 6.54], [-7.16, -2.55, 7.5], [-8.59, -4.28, 8.18], [-7.16, -1.68, 9.57], [-8.59, -5.24, 10.36], [-7.16, -3.57, 11.17], [-8.59, -0.94, 12.49], [-7.16, -2.62, 13.31], [-8.59, -4.31, 14.13], [-7.16, -1.69, 15.47], [0.0, 0.0, 16.29], [-7.16, -3.56, 17.11], [-8.59, -0.94, 18.45], [-7.16, -2.62, 19.26], [-8.59, -4.31, 20.08], [-7.16, -1.69, 21.42], [0.0, 0.0, 22.24], [-7.16, -3.56, 23.06], [-8.61, -0.96, 24.36], [-7.17, -2.62, 25.18], [-8.61, -4.31, 26.04], [-7.18, -1.58, 27.19], [-0.04, 0.01, 28.26], [-7.22, -3.34, 28.85], [-11.74, 0.47, 41.4], [-7.79, -2.04, 40.96], [-9.33, -0.23, 41.46], [-5.43, -2.59, 40.54], [-10.6, -1.21, 39.36], [-6.62, -3.84, 38.63], [-8.16, -1.81, 38.59], [-9.91, 0.78, 37.98], [-6.49, -1.27, 36.75], [-11.14, -0.39, 36.1], [-6.92, -3.62, 36.11], [-8.68, -0.98, 35.46], [-5.25, -3.05, 34.22], [-7.04, -0.43, 33.55], [-11.4, -0.17, 33.64], [-7.48, -2.79, 33.0], [-9.72, 0.39, 31.79], [-5.97, -2.26, 31.14], [-7.42, -0.25, 30.98], [-11.86, 0.46, 30.49], [-6.02, 3.97, 41.4], [-2.07, 1.46, 40.96], [-3.6, 3.26, 41.46], [-8.29, -4.34, 40.54], [-4.87, 2.29, 39.36], [-0.9, -0.34, 38.63], [-2.43, 1.69, 38.59], [-12.77, -0.97, 37.98], [-9.35, -3.01, 36.75], [-5.41, 3.11, 36.1], [-1.19, -0.12, 36.11], [-2.97, 2.5, 35.48], [-8.13, -4.82, 34.24], [-9.9, -2.19, 33.63], [-5.74, 3.29, 33.6], [-1.73, 0.71, 32.94], [-12.64, -1.37, 31.84], [-8.64, -3.93, 31.08], [-10.23, -1.93, 31.2], [-6.17, 4.26, 30.34], [-8.88, 2.22, 41.4], [-4.93, -0.29, 40.96], [-6.46, 1.51, 41.46], [-2.57, -0.85, 40.54], [-7.73, 0.54, 39.36], [-3.76, -2.09, 38.63], [-5.3, -0.06, 38.59], [-7.04, 2.53, 37.98], [-3.63, 0.48, 36.75], [-8.27, 1.36, 36.1], [-4.05, -1.87, 36.11], [-5.83, 0.75, 35.45], [-2.4, -1.31, 34.22], [-4.17, 1.31, 33.61], [-8.53, 1.58, 33.61], [-4.6, -1.01, 32.88], [-6.95, 2.17, 31.62], [-2.92, -0.33, 31.03], [-4.55, 1.58, 31.11], [-9.3, 2.61, 30.67]], "relaxed_positions_A": [[-5.72, -0.95, 6.54], [-4.3, -2.55, 7.5], [-11.45, 0.96, 8.18], [-4.29, -1.68, 9.57], [-11.45, 0.0, 10.36], [-10.02, 1.67, 11.17], [-5.73, -0.94, 12.49], [-4.3, -2.62, 13.31], [-11.45, 0.94, 14.13], [-4.3, -1.69, 15.47], [-11.45, 0.0, 16.29], [-10.02, 1.69, 17.11], [-5.73, -0.94, 18.45], [-4.3, -2.62, 19.26], [-11.45, 0.94, 20.08], [-4.3, -1.69, 21.42], [-11.45, 0.0, 22.24], [-10.02, 1.69, 23.06], [-5.72, -0.96, 24.36], [-10.01, 2.62, 25.18], [-11.48, 0.94, 26.03], [-4.26, -1.62, 27.23], [-11.53, 0.16, 28.25], [-9.89, 1.72, 28.68], [-2.86, -0.95, 6.54], [-7.16, 2.69, 7.5], [-8.59, 0.96, 8.18], [-7.16, 3.56, 9.57], [-8.59, 0.0, 10.36], [-7.16, 1.67, 11.17], [-2.86, -0.94, 12.49], [-7.16, 2.62, 13.31], [-8.59, 0.94, 14.13], [-7.16, 3.56, 15.47], [-8.59, 0.0, 16.29], [-7.16, 1.69, 17.11], [-2.86, -0.94, 18.45], [-7.16, 2.62, 19.26], [-8.59, 0.94, 20.08], [-7.16, 3.56, 21.42], [-8.59, 0.0, 22.24], [-7.16, 1.69, 23.06], [-2.85, -0.94, 24.38], [-7.15, 2.62, 25.23], [-8.58, 0.93, 25.99], [-7.14, 3.55, 27.4], [-8.49, 0.02, 28.12], [-7.05, 1.62, 28.98], [-5.72, 4.29, 6.54], [-4.3, 2.69, 7.5], [-5.72, 0.96, 8.18], [-4.29, 3.56, 9.57], [-5.72, 0.0, 10.36], [-4.29, 1.67, 11.17], [-5.73, 4.31, 12.49], [-4.3, 2.62, 13.31], [-5.73, 0.94, 14.13], [-4.3, 3.56, 15.47], [-5.73, 0.0, 16.29], [-4.3, 1.69, 17.11], [-5.73, 4.31, 18.45], [-4.3, 2.62, 19.26], [-5.73, 0.94, 20.08], [-4.3, 3.56, 21.42], [-5.73, 0.0, 22.24], [-4.3, 1.69, 23.06], [-5.73, 4.31, 24.42], [-4.29, 2.64, 25.25], [-5.71, 0.93, 25.97], [-4.26, 3.67, 27.44], [-5.7, -0.03, 28.04], [-4.29, 1.57, 28.87], [-11.45, -0.95, 6.54], [-10.02, -2.55, 7.5], [-2.86, 0.96, 8.18], [-10.02, -1.68, 9.57], [-2.86, 0.0, 10.36], [-10.02, -3.57, 11.17], [-11.45, -0.94, 12.49], [-10.02, -2.62, 13.31], [-2.86, 0.94, 14.13], [-10.02, -1.69, 15.47], [-2.86, 0.0, 16.29], [-10.02, -3.56, 17.11], [-11.45, -0.94, 18.45], [-10.02, -2.62, 19.26], [-2.86, 0.94, 20.08], [-10.02, -1.69, 21.42], [-2.86, 0.0, 22.24], [-10.02, -3.56, 23.06], [-11.46, -0.94, 24.41], [-10.03, -2.61, 25.26], [-2.85, 0.93, 26.02], [-10.07, -1.6, 27.47], [-2.87, -0.03, 28.12], [-10.12, -3.63, 29.01], [-8.59, -0.95, 6.54], [-7.16, -2.55, 7.5], [-8.59, -4.28, 8.18], [-7.16, -1.68, 9.57], [-8.59, -5.24, 10.36], [-7.16, -3.57, 11.17], [-8.59, -0.94, 12.49], [-7.16, -2.62, 13.31], [-8.59, -4.31, 14.13], [-7.16, -1.69, 15.47], [0.0, 0.0, 16.29], [-7.16, -3.56, 17.11], [-8.59, -0.94, 18.45], [-7.16, -2.62, 19.26], [-8.59, -4.31, 20.08], [-7.16, -1.69, 21.42], [0.0, 0.0, 22.24], [-7.16, -3.56, 23.06], [-8.61, -0.96, 24.37], [-7.17, -2.62, 25.19], [-8.61, -4.29, 26.08], [-7.19, -1.58, 27.21], [-0.08, -0.01, 28.29], [-7.13, -3.24, 28.95], [-11.71, 0.44, 41.47], [-7.76, -2.07, 41.03], [-9.3, -0.27, 41.53], [-5.4, -2.63, 40.6], [-10.57, -1.24, 39.42], [-6.59, -3.87, 38.7], [-8.13, -1.84, 38.66], [-9.88, 0.75, 38.04], [-6.46, -1.3, 36.82], [-11.11, -0.42, 36.17], [-6.89, -3.65, 36.18], [-8.67, -1.01, 35.52], [-5.25, -3.08, 34.29], [-7.03, -0.44, 33.6], [-11.4, -0.2, 33.69], [-7.46, -2.8, 33.06], [-9.74, 0.36, 31.81], [-5.94, -2.27, 31.22], [-7.42, -0.26, 30.99], [-11.88, 0.47, 30.54], [-5.99, 3.93, 41.47], [-2.04, 1.43, 41.03], [-3.57, 3.23, 41.53], [-8.27, -4.37, 40.6], [-4.84, 2.26, 39.42], [-0.87, -0.38, 38.7], [-2.4, 1.66, 38.66], [-12.74, -1.0, 38.04], [-9.32, -3.04, 36.82], [-5.38, 3.08, 36.17], [-1.16, -0.16, 36.18], [-2.96, 2.48, 35.54], [-8.11, -4.85, 34.3], [-9.89, -2.2, 33.67], [-5.72, 3.28, 33.65], [-1.73, 0.68, 33.04], [-12.63, -1.41, 31.85], [-8.62, -3.98, 31.14], [-10.23, -1.96, 31.22], [-6.22, 4.25, 30.39], [-8.85, 2.19, 41.47], [-4.9, -0.32, 41.03], [-6.44, 1.48, 41.53], [-2.54, -0.88, 40.6], [-7.71, 0.51, 39.42], [-3.73, -2.12, 38.7], [-5.27, -0.09, 38.66], [-7.01, 2.5, 38.04], [-3.6, 0.45, 36.82], [-8.24, 1.33, 36.17], [-4.02, -1.9, 36.18], [-5.82, 0.72, 35.52], [-2.39, -1.34, 34.29], [-4.15, 1.29, 33.68], [-8.54, 1.55, 33.64], [-4.6, -1.03, 32.99], [-6.96, 2.16, 31.65], [-2.9, -0.33, 31.13], [-4.6, 1.5, 31.17], [-9.31, 2.61, 30.7]], "largest_force_eV_per_A": 0.063}, "notes_on_the_results": {"warnings": ["Alone, the slab of FeAs₂ has states deep in its gap, as a face that isn't fully reconstructed does. Its bare levels, the dipole and the work may therefore be far from a real surface's, and so may the line-up where the crystals hardly bond.", "The Fermi level has reached r²SCAN's own conduction band, whose carriers hold it back, so the barriers are less sure. The edges are read just behind the relaxed atoms."]}, "run_times": ["structure search with the learned potential PET-MAD and D3 (180 atoms): 324 s on 16 vCPUs (AMD EPYC).", "r²SCAN+rVV10 potentials and edges of a bulk crystal in our DFT code (6 atoms): 11 s on 16 vCPUs (AMD EPYC).", "HSE06 band edges of a bulk crystal in our DFT code (6 atoms): 8 s on 16 vCPUs (AMD EPYC).", "r²SCAN+rVV10 relaxation of a slab in our DFT code, 3 runs (60 to 180 atoms): 55 to 475 s each on 16 vCPUs (AMD EPYC).", "r²SCAN+rVV10 single point of a slab in our DFT code, 3 runs (60 to 180 atoms): 42 to 620 s each on 16 vCPUs (AMD EPYC)."]}